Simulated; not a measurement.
{"material": "Pnma BaCu₂S₂(100) on P2₁ AsS₂(100)", "family": "junctions of semiconductors and insulators", "design": {"substrate": "AsS2", "film": "BaCu2S2", "fit": 1}, "method": "One abrupt interface between two stoichiometric slabs in vacuum, at 0 K, with the film strained to the substrate. Indices are on the axes of each space group's standard setting. Each crystal was relaxed beforehand in r²SCAN+rVV10 in VASP. The learned potential PET-MAD ranked its faces and endings, and with D3 chose the arrangement, and but for magnetic metals and some other magnets set the film's thinning and inner displacements and each slab's far face, which DFT holds as they are. r²SCAN+rVV10 in our DFT code (PAW, 480 eV, dipole correction) relaxed up to 6 Å on each side of the interface, and the same atoms of each slab alone, for up to three pairs of endings. The values are those of the pair with the highest work of separation less the cost of its two cuts, which is the potential's less what the bare slabs gain in DFT. That pair's bare film is then compared, by its shape, with a table, made once beforehand, of the substrates that this library's calculations relaxed for the same cut of its face. Here the most like of them lies clearly above the lowest in a cell that tiles this one, of those with no more paired anions. So the film is also started from that lowest slab, strained to fit, and relaxed and run in the same way as the search's. It ends 0.09 J/m² lower, so the work of separation, the film's bare levels and the dipole are that film's. The field that carries the film's band edges to the interface in the joined cell is still fitted with the search's own film. Band edges are those of the unstrained bulk crystals in HSE06, plus any spin–orbit shift, lined up by the atoms' potentials in each slab's middle, and followed to the interface along any field there. The spin–orbit shifts of AsS₂ and BaCu₂S₂ are from r²SCAN in VASP.", "check_against_measurements": {"summary": "The valence offsets were compared with published measurements on 103 pairs, whatever face was measured, and the conduction offsets on 40, many of them derived from measured gaps. They were 0.91 and 0.93 eV off (root mean square). Half of the valence offsets were within 0.38 eV, but 19 missed by over 1 eV, and the worst by 3.9 eV. Sorted afterwards, those with a face that is said to be made neutral by a partly filled plane, or with a warning of a field, did no better than predicting no change, and those with a gap of over 6 eV were about 1.2 eV off. The work and the dipole are unchecked. About a fifth of the library was added after this comparison: most of its magnets, ordered alloys and semimetals, every crystal of over 24 atoms, and those with Pr, Nd or a noble gas.", "properties": {"valence offset": {"bar": "missed, with a mean error in a change of 0.92 eV, against a bar of 0.35 and 1.76 for predicting no change", "least_change_taken_as_resolved": "0.95 eV"}, "conduction offset": {"bar": "missed, with a mean error in a change of 0.70 eV, against a bar of 0.35 and 1.42 for predicting no change", "least_change_taken_as_resolved": "0.95 eV"}}}, "warnings": ["Nothing tests how far the two crystals would react in time, or whether this interface could be grown. Other faces, endings or oxygen contents can give very different values."], "caution": "Some of these results are doubtful; see the notes after them.", "substrate": {"formula": "AsS2", "space_group": "P2_1", "lattice_lengths_A": [7.142, 9.996, 7.942], "face": "(100)", "cells_in_the_ending": 1, "outer_planes_before_relaxing": "As, S₂ at 1.5 Å, S₂ at 1.9 Å, AsS₂ at 2.3 Å", "on_the_relaxed_bare_face": "each element's outermost atom lies at a depth of 0.0 Å for As and 0.8 Å for S", "hse06_gap_eV": 2.05, "r2scan_rvv10_gap_without_spin_orbit_coupling_eV": 1.44, "spin_orbit_coupling_included": true, "bare_ionisation_energy_eV": 5.92, "bare_electron_affinity_eV": 3.87}, "film": {"formula": "BaCu2S2", "space_group": "Pnma", "lattice_lengths_A": [9.189, 4.003, 10.32], "face": "(100)", "cells_in_the_ending": 1, "outer_planes_before_relaxing": "Cu₂, S at 0.6 Å, S at 0.9 Å, Cu₂ at 1.4 Å", "on_the_relaxed_bare_face": "each element's outermost atom lies at a depth of 0.0 Å for S, 0.6 Å for Cu and 3.2 Å for Ba", "note": "The lattice lengths are the unstrained crystal's, and the bare levels the strained film's.", "hse06_gap_eV": 2.03, "r2scan_rvv10_gap_without_spin_orbit_coupling_eV": 1.29, "spin_orbit_coupling_included": true, "bare_ionisation_energy_eV": 5.65, "bare_electron_affinity_eV": 3.62}, "fit": "2 cells of BaCu₂S₂(100) on 1 of AsS₂(100), with [010] along [001], in 79.4 Å² and 196 atoms; the film is strained by −0.8% and −3.1% in the plane and +2.3% along its normal", "values": {"valence_offset_eV": 0.57, "conduction_offset_eV": 0.55, "work_of_separation_J_per_m2": 0.89, "shortest_distance_across_A": 2.18, "interface_dipole_eV": 0.3, "alignment": "staggered (type II), with the lower conduction edge in AsS₂ and the higher valence edge in BaCu₂S₂"}, "standard_errors": {}, "definitions": {"valence_offset_eV": "The film's valence edge less the substrate's.", "conduction_offset_eV": "The film's conduction edge less the substrate's.", "work_of_separation_J_per_m2": "The energy to part the interface into two relaxed slabs, with the film still strained.", "shortest_distance_across_A": "The shortest distance between an atom of the substrate and one of the film.", "interface_dipole_eV": "How far joining raises the film's levels against the substrate's, from where a common vacuum level puts them."}, "search": ["the learned potential PET-MAD, with D3's dispersion, relaxed 48 placings of 3 pairs of endings, and has a work of separation of 1.07 J/m² for this one, against its own bare slabs", "AsS₂ ends, before relaxing and in one cell of its face, in As, S₂ at 1.5 Å, S₂ at 1.9 Å, AsS₂ at 2.3 Å", "BaCu₂S₂ ends, before relaxing and in one cell of its face, in Cu₂, S at 0.6 Å, S at 0.9 Å, Cu₂ at 1.4 Å"], "other_endings": ["with BaCu₂S₂ ending in Ba, S at 0.8 Å, Cu₂ at 1.6 Å, S at 2.0 Å (the cut goes through a plane of Ba₂, and leaves it partly filled, with Ba), the search's own cells rank 0.20 J/m² behind in the same DFT, and that pair was taken no further", "with BaCu₂S₂ ending in S, Ba₂ at 0.9 Å, S at 1.7 Å, Cu₂ at 2.5 Å, the search's own cells rank 0.33 J/m² behind in the same DFT, and that pair was taken no further"], "bonding": "shortest distance across 2.18 Å (Cu–S, the film's atom first); contacts within 1.17 times their covalent radii and 0.7 Å of both atoms' shortest: Cu–S 6.3 per nm² at 2.18–2.47 Å, Cu–As 3.8 per nm² at 2.38–2.43 Å", "structure": {"cell_A": [[7.942, 0.0, 0.0], [0.0, 9.996, 0.0], [0.0, 0.0, 64.8]], "symbols": "As S S S S S As S As S S As As S S As S As S S S S S As As S S S S S As S As S S As As S S As S As S S S S S As As S S S S S As S As S S As As S S As S As S S S S S As As S S S S S As S As S S As As S S As S As S S S S S As S Ba Ba S Cu Cu S S Cu Cu S Ba Ba S Cu Cu S S Cu Cu S Ba Ba S Cu Cu S S Cu Cu S Ba Ba S Cu Cu S S Cu Cu S Ba Ba S Cu Cu S S Cu Cu S Ba Ba S Cu Cu S S Cu Cu S Ba Ba S Cu Cu S S Cu Cu S Ba Ba S Cu Cu S S Cu Cu S Ba Ba S Cu Cu S S Cu Cu S Ba Ba S Cu Cu S S Cu Cu", "substrate_atoms": 96, "positions_from_the_learned_potential_A": [[3.02, 2.95, 6.85], [4.97, 2.15, 7.82], [1.28, 2.42, 8.28], [3.28, 5.03, 7.66], [6.81, 5.02, 8.01], [4.74, 0.19, 8.32], [6.96, 7.23, 8.5], [1.32, 0.41, 8.62], [4.92, 4.83, 9.31], [5.08, 7.08, 9.76], [0.79, 7.19, 9.95], [3.14, 0.03, 10.02], [0.93, 5.04, 10.56], [3.22, 2.14, 10.78], [6.78, 2.11, 10.78], [7.02, 9.88, 11.13], [2.78, 5.27, 11.92], [4.99, 2.12, 12.26], [7.2, 4.97, 12.19], [5.2, 9.89, 12.54], [0.87, 9.88, 12.55], [2.76, 7.08, 12.86], [7.15, 6.78, 13.1], [0.97, 2.05, 13.14], [1.08, 7.04, 14.46], [2.84, 1.79, 14.51], [7.23, 2.08, 14.74], [1.18, 4.88, 15.05], [4.8, 4.89, 15.06], [2.79, 9.94, 15.37], [5.02, 7.11, 15.4], [7.18, 0.23, 15.6], [2.98, 4.86, 16.49], [3.21, 7.08, 16.88], [6.79, 7.11, 16.89], [1.08, 9.95, 16.98], [6.91, 4.95, 17.47], [1.2, 2.11, 17.57], [4.78, 2.08, 17.58], [5.02, 9.86, 17.97], [0.81, 5.23, 18.86], [2.98, 2.12, 19.06], [5.21, 4.94, 19.09], [3.2, 9.89, 19.4], [6.82, 9.88, 19.41], [0.76, 7.08, 19.72], [5.16, 6.78, 19.95], [6.92, 2.05, 19.99], [7.02, 7.04, 21.32], [0.84, 1.79, 21.36], [5.23, 2.08, 21.6], [7.12, 4.88, 21.91], [2.8, 4.89, 21.91], [0.79, 9.94, 22.23], [3.02, 7.11, 22.25], [5.18, 0.23, 22.45], [0.98, 4.86, 23.34], [1.22, 7.08, 23.73], [4.79, 7.11, 23.74], [7.03, 9.95, 23.84], [4.91, 4.95, 24.33], [7.15, 2.11, 24.43], [2.78, 2.08, 24.44], [3.02, 9.86, 24.83], [6.76, 5.23, 25.72], [0.98, 2.12, 25.92], [3.21, 4.94, 25.94], [1.2, 9.89, 26.26], [4.82, 9.88, 26.26], [6.71, 7.08, 26.57], [3.16, 6.78, 26.81], [4.92, 2.05, 26.85], [5.02, 7.04, 28.18], [6.78, 1.79, 28.22], [3.23, 2.08, 28.46], [5.09, 4.87, 28.73], [0.81, 4.84, 28.7], [6.73, 9.97, 29.13], [1.03, 7.04, 29.03], [3.22, 0.25, 29.38], [6.91, 4.79, 30.11], [7.16, 7.02, 30.46], [2.75, 7.11, 30.62], [5.05, 9.99, 30.76], [2.83, 5.01, 31.34], [5.14, 2.15, 31.4], [0.88, 2.17, 31.42], [1.03, 9.93, 31.71], [4.81, 5.15, 32.48], [6.98, 2.18, 32.8], [1.26, 5.2, 33.18], [7.19, 9.96, 33.17], [2.87, 9.89, 33.17], [5.07, 7.11, 33.15], [0.64, 7.17, 33.42], [2.13, 8.36, 34.72], [5.2, 4.28, 57.95], [3.21, 2.28, 57.17], [5.2, 7.06, 56.95], [3.22, 9.29, 56.31], [5.19, 4.33, 55.61], [5.2, 0.05, 55.31], [3.22, 5.6, 54.92], [5.21, 2.24, 54.54], [3.22, 7.86, 54.28], [3.22, 3.44, 53.96], [5.2, 8.54, 53.3], [3.22, 0.68, 52.47], [5.2, 5.68, 52.4], [3.22, 3.55, 51.56], [5.21, 8.45, 50.88], [5.2, 2.78, 50.59], [3.22, 7.28, 50.31], [5.2, 0.6, 49.87], [3.22, 5.09, 49.59], [3.22, 9.42, 49.3], [5.2, 4.33, 48.62], [3.22, 2.2, 47.79], [5.2, 7.2, 47.69], [3.22, 9.33, 46.85], [5.2, 4.42, 46.18], [5.2, 0.09, 45.89], [3.22, 5.6, 45.61], [5.2, 2.28, 45.17], [3.22, 7.78, 44.89], [3.22, 3.45, 44.6], [5.21, 8.54, 43.92], [3.22, 0.68, 43.08], [5.2, 5.68, 43.0], [3.22, 3.55, 42.15], [5.21, 8.45, 41.48], [5.2, 2.78, 41.19], [3.22, 7.28, 40.91], [5.2, 0.6, 40.47], [3.21, 5.1, 40.25], [3.22, 9.51, 39.84], [5.19, 4.31, 39.42], [3.16, 2.43, 38.14], [5.22, 7.05, 38.2], [3.26, 9.35, 37.54], [5.16, 4.4, 35.9], [5.22, 0.09, 36.69], [3.19, 5.3, 36.44], [5.05, 2.07, 35.6], [3.84, 6.72, 34.92], [3.05, 1.5, 34.73], [1.23, 4.28, 57.95], [7.18, 2.28, 57.17], [1.23, 7.06, 56.95], [7.19, 9.29, 56.31], [1.22, 4.33, 55.61], [1.23, 0.05, 55.31], [7.19, 5.6, 54.92], [1.24, 2.24, 54.54], [7.19, 7.86, 54.28], [7.19, 3.44, 53.96], [1.23, 8.54, 53.3], [7.19, 0.68, 52.47], [1.23, 5.68, 52.4], [7.19, 3.55, 51.56], [1.23, 8.45, 50.88], [1.23, 2.78, 50.59], [7.19, 7.28, 50.31], [1.23, 0.6, 49.87], [7.19, 5.09, 49.59], [7.19, 9.42, 49.3], [1.23, 4.33, 48.62], [7.19, 2.2, 47.79], [1.23, 7.2, 47.69], [7.19, 9.33, 46.85], [1.23, 4.42, 46.18], [1.23, 0.09, 45.89], [7.19, 5.6, 45.61], [1.23, 2.28, 45.17], [7.19, 7.78, 44.89], [7.19, 3.45, 44.6], [1.23, 8.54, 43.92], [7.19, 0.68, 43.08], [1.23, 5.68, 43.0], [7.19, 3.55, 42.15], [1.23, 8.45, 41.48], [1.23, 2.78, 41.19], [7.19, 7.28, 40.91], [1.23, 0.6, 40.47], [7.17, 5.11, 40.25], [7.2, 9.42, 39.78], [1.2, 4.33, 39.43], [7.18, 2.31, 38.28], [1.24, 7.04, 38.16], [7.19, 9.27, 37.41], [1.38, 4.39, 35.38], [1.24, 9.87, 36.41], [7.24, 5.23, 36.25], [1.13, 2.11, 35.75], [6.58, 6.52, 34.61], [7.09, 2.98, 35.04]], "relaxed_positions_A": [[3.02, 2.95, 6.85], [4.97, 2.15, 7.82], [1.28, 2.42, 8.28], [3.28, 5.03, 7.66], [6.81, 5.02, 8.01], [4.74, 0.19, 8.32], [6.96, 7.23, 8.5], [1.32, 0.41, 8.62], [4.92, 4.83, 9.31], [5.08, 7.08, 9.76], [0.79, 7.19, 9.95], [3.14, 0.03, 10.02], [0.93, 5.04, 10.56], [3.22, 2.14, 10.78], [6.78, 2.11, 10.78], [7.02, 9.88, 11.13], [2.78, 5.27, 11.92], [4.99, 2.12, 12.26], [7.2, 4.97, 12.19], [5.2, 9.89, 12.54], [0.87, 9.88, 12.55], [2.76, 7.08, 12.86], [7.15, 6.78, 13.1], [0.97, 2.05, 13.14], [1.08, 7.04, 14.46], [2.84, 1.79, 14.51], [7.23, 2.08, 14.74], [1.18, 4.88, 15.05], [4.8, 4.89, 15.06], [2.79, 9.94, 15.37], [5.02, 7.11, 15.4], [7.18, 0.23, 15.6], [2.98, 4.86, 16.49], [3.21, 7.08, 16.88], [6.79, 7.11, 16.89], [1.08, 9.95, 16.98], [6.91, 4.95, 17.47], [1.2, 2.11, 17.57], [4.78, 2.08, 17.58], [5.02, 9.86, 17.97], [0.81, 5.23, 18.86], [2.98, 2.12, 19.06], [5.21, 4.94, 19.09], [3.2, 9.89, 19.4], [6.82, 9.88, 19.41], [0.76, 7.08, 19.72], [5.16, 6.78, 19.95], [6.92, 2.05, 19.99], [7.02, 7.04, 21.32], [0.84, 1.79, 21.36], [5.23, 2.08, 21.6], [7.12, 4.88, 21.91], [2.8, 4.89, 21.91], [0.79, 9.94, 22.23], [3.02, 7.11, 22.25], [5.18, 0.23, 22.45], [0.98, 4.86, 23.34], [1.22, 7.08, 23.73], [4.79, 7.11, 23.74], [7.03, 9.95, 23.84], [4.91, 4.95, 24.33], [7.15, 2.11, 24.43], [2.78, 2.08, 24.44], [3.02, 9.86, 24.83], [6.76, 5.23, 25.72], [0.98, 2.12, 25.92], [3.21, 4.94, 25.94], [1.2, 9.89, 26.26], [4.82, 9.88, 26.26], [6.71, 7.08, 26.57], [3.16, 6.78, 26.81], [4.92, 2.05, 26.85], [5.02, 7.04, 28.18], [6.78, 1.79, 28.22], [3.23, 2.08, 28.46], [5.09, 4.87, 28.72], [0.83, 4.87, 28.68], [6.75, 9.96, 29.13], [1.04, 7.08, 29.04], [3.21, 0.24, 29.36], [6.92, 4.8, 30.09], [7.14, 7.03, 30.45], [2.77, 7.11, 30.62], [5.05, 9.97, 30.75], [2.84, 5.0, 31.32], [5.11, 2.12, 31.4], [0.88, 2.17, 31.38], [1.02, 9.93, 31.7], [4.82, 5.15, 32.45], [6.98, 2.2, 32.77], [1.27, 5.18, 33.14], [7.18, 9.99, 33.17], [2.88, 9.9, 33.15], [5.05, 7.11, 33.14], [0.64, 7.17, 33.44], [2.13, 8.36, 34.72], [5.18, 4.29, 57.96], [3.2, 2.28, 57.18], [5.18, 7.07, 56.97], [3.2, 9.3, 56.33], [5.17, 4.34, 55.63], [5.18, 0.05, 55.33], [3.2, 5.61, 54.94], [5.19, 2.24, 54.56], [3.2, 7.86, 54.3], [3.2, 3.45, 53.98], [5.19, 8.55, 53.31], [3.2, 0.68, 52.49], [5.19, 5.68, 52.42], [3.2, 3.55, 51.57], [5.19, 8.45, 50.9], [5.19, 2.79, 50.61], [3.2, 7.28, 50.32], [5.18, 0.6, 49.89], [3.2, 5.1, 49.6], [3.2, 9.42, 49.31], [5.19, 4.34, 48.64], [3.2, 2.2, 47.8], [5.19, 7.2, 47.71], [3.2, 9.33, 46.87], [5.19, 4.42, 46.19], [5.19, 0.1, 45.91], [3.2, 5.6, 45.63], [5.19, 2.28, 45.18], [3.2, 7.79, 44.9], [3.2, 3.46, 44.62], [5.19, 8.55, 43.94], [3.2, 0.68, 43.09], [5.19, 5.68, 43.01], [3.2, 3.55, 42.17], [5.19, 8.45, 41.49], [5.19, 2.79, 41.2], [3.2, 7.28, 40.92], [5.18, 0.6, 40.48], [3.19, 5.08, 40.28], [3.2, 9.48, 39.87], [5.18, 4.32, 39.42], [3.15, 2.42, 38.13], [5.2, 7.06, 38.22], [3.24, 9.36, 37.55], [5.13, 4.41, 35.91], [5.2, 0.08, 36.67], [3.17, 5.29, 36.44], [5.06, 2.07, 35.6], [3.85, 6.7, 34.92], [3.06, 1.49, 34.72], [1.21, 4.29, 57.96], [7.17, 2.28, 57.18], [1.21, 7.07, 56.97], [7.17, 9.3, 56.33], [1.2, 4.34, 55.63], [1.21, 0.05, 55.33], [7.17, 5.61, 54.94], [1.22, 2.24, 54.56], [7.17, 7.86, 54.3], [7.17, 3.45, 53.98], [1.22, 8.55, 53.31], [7.17, 0.68, 52.49], [1.21, 5.68, 52.42], [7.17, 3.55, 51.57], [1.22, 8.45, 50.9], [1.22, 2.79, 50.61], [7.17, 7.28, 50.32], [1.21, 0.6, 49.89], [7.17, 5.1, 49.6], [7.17, 9.42, 49.31], [1.21, 4.34, 48.64], [7.17, 2.2, 47.8], [1.22, 7.2, 47.71], [7.17, 9.33, 46.87], [1.21, 4.42, 46.19], [1.21, 0.1, 45.91], [7.17, 5.6, 45.63], [1.22, 2.28, 45.18], [7.17, 7.79, 44.9], [7.17, 3.46, 44.62], [1.22, 8.55, 43.94], [7.17, 0.68, 43.09], [1.21, 5.68, 43.01], [7.17, 3.55, 42.17], [1.22, 8.45, 41.49], [1.22, 2.79, 41.2], [7.17, 7.28, 40.92], [1.21, 0.6, 40.48], [7.15, 5.09, 40.27], [7.17, 9.43, 39.81], [1.2, 4.33, 39.43], [7.16, 2.32, 38.26], [1.22, 7.04, 38.19], [7.18, 9.29, 37.42], [1.39, 4.39, 35.37], [1.23, 9.87, 36.4], [7.25, 5.19, 36.25], [1.12, 2.1, 35.71], [6.53, 6.44, 34.61], [7.08, 3.03, 35.0]], "largest_force_eV_per_A": 0.011}, "notes_on_the_results": {"warnings": ["The joined cell has next to no gap in r²SCAN, so the offsets depend on how the states there are filled.", "The joined cell has rearranged, moving an atom of As in AsS₂ by 1.6 Å and an atom of Cu in BaCu₂S₂ by 2.0 Å, and another search could end elsewhere.", "The crystals have begun to react or mix, and the values include that. These atoms have lost at least half of their shortest bonds to their own crystal, and are bonded to the other: 1 S of AsS₂ (from As to Cu) and 2 Cu of BaCu₂S₂ (from S to S).", "Alone, the slab of BaCu₂S₂ has rearranged, moving an atom of Cu by 3.3 Å. Its bare levels are that slab's, and the work is measured against it.", "The joined cell is the search's own, and wasn't started again from the lower bare film, so it may not be the lowest. A lower one would have a higher work, and could have another line-up and dipole.", "The comparison with measurements had each search's own bare slabs and joined cell, so it doesn't test a work that is found this way."]}, "run_times": ["structure search with the learned potential PET-MAD and D3 (196 atoms): 646 s on 16 vCPUs (AMD EPYC).", "r²SCAN+rVV10 potentials and edges of a bulk crystal in our DFT code, 2 runs (20 to 24 atoms): 8 to 21 s each on 16 vCPUs (AMD EPYC, Intel Xeon).", "HSE06 band edges of a bulk crystal in our DFT code (24 atoms): 20 s on 16 vCPUs (AMD EPYC).", "HSE06 band edges of a bulk crystal in our DFT code (20 atoms): 9 s on 60 vCPUs (AMD EPYC).", "r²SCAN+rVV10 relaxation of a slab in our DFT code, 7 runs (96 to 196 atoms): 89 to 944 s each on 16 vCPUs (AMD EPYC, Intel Xeon).", "r²SCAN+rVV10 single point of a slab in our DFT code, 7 runs (96 to 196 atoms): 74 to 548 s each on 16 vCPUs (AMD EPYC, Intel Xeon).", "r²SCAN+rVV10 relaxation of the film that starts from the table's slab in our DFT code (100 atoms): 181 s on 16 vCPUs (Intel Xeon).", "r²SCAN+rVV10 single point of the film that starts from the table's slab in our DFT code (100 atoms): 126 s on 16 vCPUs (Intel Xeon).", "HSE06 band edges of AsS₂, at listed points and over the zone, in our DFT code (24 atoms): 24 s on 16 vCPUs (AMD EPYC).", "HSE06 band edges of BaCu₂S₂, at listed points and over the zone, in our DFT code (20 atoms): 32 s on 16 vCPUs (AMD EPYC)."]}